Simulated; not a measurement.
{"formula": "Ca3Ge2N2", "space_group": "P2_1/m", "property": "orbital make-up of the electronic states", "method": {"name": "r²SCAN, with Löwdin's projections of the states", "program": "our DFT code", "known_error": "In our tests on 61 crystals, our DFT code and VASP agreed within 0.05 eV on a centre and 1 point on a share nine times in ten, but another choice of orbitals often changes a share by 10 to 60% of itself, and typically moves a centre by 0.1 eV, or by 0.3 for an early metal's d and 0.7 for a metal's p."}, "notes": ["Our DFT code projects the states on free atoms' orbitals, made orthogonal by Löwdin's method, and our own script averages over energy, so counts and shares are approximate.", "A shell's centre is the mean energy of the middle 80% of its filled states, over all its element's atoms, and its marks are the means around their 10% and 90% points. Its count includes its share of the bonds, so a formally empty shell has one too.", "What a shell has below the lowest energy that is counted, as in the 2s bands of N, O and F, is left out, so its count can be short.", "Energies are from the Fermi level, and states are counted down to −12 eV, or −17 for Ge 4s. A shell may have gaps between its marks, so its centre is a mean and needn't be a level. Weight in a distant band can pull a mark far out, and the centre too.", "Densities of states are of both spins, and are converged to about 5%, except beside narrow peaks and in dips. Those at the Fermi level are averaged over about 0.1 eV, so beside a steep edge they take in its tail.", "The rest of the states lies in shells that aren't named, such as most elements' outer s, or in no orbital, as between the atoms. Most metals' empty p shells aren't projected on, so their neighbours' counts and shares take in part of that weight.", "The empty d shell of Ca is projected on for the shares, and not for the counts.", "The d shell of Ca is wide enough to take in part of the neighbours' states, so its weight at the Fermi level can be too high."], "structure": {"cell": {"a": 8.511, "b": 3.676, "c": 9.132, "beta": 111.51}, "sites": [["Ca", "2e", 0.0119, 0.25, 0.1663], ["Ca", "2e", 0.6269, 0.25, 0.8502], ["Ca", "2e", 0.8243, 0.25, 0.4468], ["Ge", "2e", 0.27, 0.25, 0.85], ["Ge", "2e", 0.4083, 0.25, 0.4422], ["N", "2e", 0.0688, 0.25, 0.6725], ["N", "2e", 0.1867, 0.25, 0.0149]], "relaxed_in": "r²SCAN", "starting_structure": "a guess, made by putting other elements into another crystal's structure, and relaxing or resizing it with learned potentials"}, "values": {"filled_shells": {"Ge 4s": {"electrons_per_atom": 1.5, "centre_eV": -8.14, "lower_mark_eV": -13.4, "upper_mark_eV": -3.5}, "Ge 4p": {"electrons_per_atom": 2.8, "centre_eV": -2.7, "lower_mark_eV": -5.9, "upper_mark_eV": -0.7}, "N 2p": {"electrons_per_atom": 4.6, "centre_eV": -2.78, "lower_mark_eV": -5.0, "upper_mark_eV": -1.4}}, "states_at_the_fermi_level_per_eV_per_atom": 0.13, "mean_states_per_eV_per_atom_in_ranges_from_the_fermi_level": {"−1.5 to 0 eV": 0.28, "−0.3 to 0 eV": 0.14, "0 to 0.3 eV": 0.12, "0 to 1.5 eV": 0.17}, "shares_at_the_fermi_level_percent": {"Ge 4p": 47, "Ca 3d": 30, "N 2p": 17, "Ge 4s": 2, "the rest": 4}, "states_at_the_fermi_level_per_eV_per_atom_of_its_element": {"Ca 3d": 0.09, "Ge 4s": 0.01, "Ge 4p": 0.21, "N 2p": 0.074}}, "ground_state": {"method": "r²SCAN", "program": "our DFT code", "energy_above_hull_meV_per_atom": 22, "magnetic_order": "none"}, "notes_on_the_results": {"notes": ["Within 1.5 eV of the Fermi level the density of states, per eV and atom and averaged over about 0.1 eV, is highest (0.62) at the lower end of that range. Within 1.5 eV of the Fermi level it is lowest (0.12) at +0.25 eV."]}, "run_times": {"this_property": ["Our DFT code, r²SCAN single point with density of states, 2 runs (14 atoms, 250 k-points, 1,296-point k-mesh for the density of states): 49 to 50 s each on 16 vCPUs (AMD EPYC).", "Of these, the runs added for the analysis of the shells (methods run: r²SCAN) used 13 vCPU-minutes.", "Of these, the runs added for the analysis of the Fermi level (methods run: r²SCAN) used 13 vCPU-minutes.", "A calculation may also rest on runs that weren't added for it."]}}